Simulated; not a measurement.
{"material": "R-3 La₄Ti₃O₁₂(0001) on Fm-3m PbTe(111)", "family": "junctions of semiconductors and insulators", "design": {"substrate": "PbTe", "film": "La4Ti3O12", "fit": 1}, "method": "One abrupt interface between two stoichiometric slabs in vacuum, at 0 K, with the film strained to the substrate. Indices are on the axes of each space group's standard setting. Each crystal was relaxed beforehand in r²SCAN+rVV10 in VASP. The learned potential PET-MAD ranked its faces and endings, and with D3 chose the arrangement, and but for magnetic metals and some other magnets set the film's thinning and inner displacements and each slab's far face, which DFT holds as they are. r²SCAN+rVV10 in our DFT code (PAW, 480 eV, dipole correction) relaxed up to 6 Å on each side of the interface, and the same atoms of each slab alone, for up to three pairs of endings. The values are those of the pair with the highest work of separation less the cost of its two cuts, which is the potential's less what the bare slabs gain in DFT. Band edges are those of the unstrained bulk crystals in HSE06, plus any spin–orbit shift, lined up by the atoms' potentials in each slab's middle, and followed to the interface along any field there. The spin–orbit shifts of PbTe are HSE06's own, on that build. They're how far the whole zone's edges move, against the mean potential, when the coupling is turned on. The spin–orbit shifts of La₄Ti₃O₁₂ are from r²SCAN in VASP.", "check_against_measurements": {"summary": "The valence offsets were compared with published measurements on 103 pairs, whatever face was measured, and the conduction offsets on 40, many of them derived from measured gaps. They were 0.91 and 0.93 eV off (root mean square). Half of the valence offsets were within 0.38 eV, but 19 missed by over 1 eV, and the worst by 3.9 eV. Sorted afterwards, those with a face that is said to be made neutral by a partly filled plane, or with a warning of a field, did no better than predicting no change, and those with a gap of over 6 eV were about 1.2 eV off. The work and the dipole are unchecked. About a fifth of the library was added after this comparison: most of its magnets, ordered alloys and semimetals, every crystal of over 24 atoms, and those with Pr, Nd or a noble gas.", "properties": {"valence offset": {"bar": "missed, with a mean error in a change of 0.92 eV, against a bar of 0.35 and 1.76 for predicting no change", "least_change_taken_as_resolved": "0.95 eV"}, "conduction offset": {"bar": "missed, with a mean error in a change of 0.70 eV, against a bar of 0.35 and 1.42 for predicting no change", "least_change_taken_as_resolved": "0.95 eV"}}}, "known_limit": "Our DFT code often warns that a k-mesh, which is shifted off Γ, lacks the crystal's symmetry. For 107 bulk crystals with that warning, the HSE06 gaps were within 0.1 eV of VASP's. Its effect on the slabs is untested.", "warnings": ["Nothing tests how far the two crystals would react in time, or whether this interface could be grown. Other faces, endings or oxygen contents can give very different values."], "caution": "Some of these results are doubtful; see the notes after them.", "substrate": {"formula": "PbTe", "space_group": "Fm-3m", "lattice_lengths_A": [6.508, 6.508, 6.508], "face": "(111)", "cells_in_the_ending": 2, "outer_planes_before_relaxing": "Pb, Te₂ at 1.9 Å", "on_the_relaxed_bare_face": "each element's outermost atom lies at a depth of 0.0 Å for Pb and 1.4 Å for Te", "hse06_gap_eV": 0.2, "r2scan_rvv10_gap_without_spin_orbit_coupling_eV": 1.03, "spin_orbit_coupling_included": true, "bare_ionisation_energy_eV": 4.29, "bare_electron_affinity_eV": 4.09}, "film": {"formula": "La4Ti3O12", "space_group": "R-3", "lattice_lengths_A": [5.55, 5.55, 26.082], "face": "(0001)", "cells_in_the_ending": 1, "outer_planes_before_relaxing": "La, O₃ at 0.3 Å, Ti at 1.1 Å, LaO₃ at 2.4 Å", "on_the_relaxed_bare_face": "each element's outermost atom lies at a depth of 0.0 Å for O, 0.1 Å for La and 1.1 Å for Ti", "note": "The lattice lengths are the unstrained crystal's, and the bare levels the strained film's.", "hse06_gap_eV": 4.5, "r2scan_rvv10_gap_without_spin_orbit_coupling_eV": 3.38, "spin_orbit_coupling_included": true, "bare_ionisation_energy_eV": 5.52, "bare_electron_affinity_eV": 1.03}, "fit": "3 cells of La₄Ti₃O₁₂(0001) on 4 of PbTe(111), with [01-10] along [01-1], in 73.4 Å² and 219 atoms; the film is strained by −4.2% and −4.2% in the plane and +3.8% along its normal", "values": {"valence_offset_eV": -2.48, "conduction_offset_eV": 1.81, "work_of_separation_J_per_m2": 0.74, "shortest_distance_across_A": 2.37, "interface_dipole_eV": -1.25, "alignment": "straddling (type I), with the lower conduction edge in PbTe and the higher valence edge in PbTe"}, "standard_errors": {}, "definitions": {"valence_offset_eV": "The film's valence edge less the substrate's.", "conduction_offset_eV": "The film's conduction edge less the substrate's.", "work_of_separation_J_per_m2": "The energy to part the interface into two relaxed slabs, with the film still strained.", "shortest_distance_across_A": "The shortest distance between an atom of the substrate and one of the film.", "interface_dipole_eV": "How far joining raises the film's levels against the substrate's, from where a common vacuum level puts them."}, "search": ["the learned potential PET-MAD, with D3's dispersion, relaxed 32 placings, and has a work of separation of 0.77 J/m² for this one", "PbTe(111) is made neutral by a partly filled outer plane, and ends, before relaxing and in 2 cells of its face, in Pb, Te₂ at 1.9 Å", "La₄Ti₃O₁₂ ends, before relaxing and in one cell of its face, in La, O₃ at 0.3 Å, Ti at 1.1 Å, LaO₃ at 2.4 Å"], "other_endings": [], "bonding": "shortest distance across 2.37 Å (O–Pb, the film's atom first); contacts within 1.17 times their covalent radii and 0.7 Å of both atoms' shortest: O–Pb 4.1 per nm² at 2.37–2.40 Å, La–Pb 1.4 per nm² at 3.29 Å, La–Te 8.2 per nm² at 3.45–3.96 Å", "structure": {"cell_A": [[4.602, 7.97, 0.0], [-9.203, 0.0, 0.0], [0.0, 0.0, 64.0]], "symbols": "Pb Te Te Pb Pb Te Te Pb Pb Te Te Pb Pb Te Te Pb Pb Te Te Pb Pb Te Te Pb Pb Te Te Pb Pb Te Te Pb Pb Te Te Pb Pb Te Te Pb Pb Te Te Pb Pb Te Te Pb La O O O Ti La O O O Ti O O O La Ti O O O La La O O O Ti La O O O Ti O O O La Ti O O O La La O O O Ti La O O O Ti O O O La Ti O O O La La O O O Ti La O O O Ti O O O La Ti O O O La La O O O Ti La O O O Ti O O O La Ti O O O La La O O O Ti La O O O Ti O O O La Ti O O O La La O O O Ti La O O O Ti O O O La Ti O O O La La O O O Ti La O O O Ti O O O La Ti O O O La La O O O Ti La O O O Ti O O O La Ti O O O La", "substrate_atoms": 48, "positions_from_the_learned_potential_A": [[-4.59, 0.08, 7.67], [-2.29, 6.65, 9.14], [-4.61, 2.64, 9.16], [-2.3, 1.4, 10.91], [0.01, 5.35, 11.24], [-4.6, 0.0, 12.97], [-2.3, 3.99, 12.97], [-4.6, 2.66, 14.85], [-2.3, 6.64, 14.85], [-2.3, 1.33, 16.72], [-0.0, 5.31, 16.72], [-2.3, 3.99, 18.6], [0.0, 0.0, 18.6], [-4.6, 2.66, 20.48], [-2.3, 6.64, 20.48], [-4.6, 5.31, 22.36], [-2.3, 1.33, 22.36], [-2.34, 3.94, 24.25], [0.01, 0.07, 24.17], [-2.37, 6.64, 25.93], [-4.59, 2.62, 26.31], [-4.57, 5.29, 28.04], [-2.26, 1.29, 28.1], [-1.9, 4.27, 29.92], [0.01, 0.08, 7.67], [2.31, 6.65, 9.14], [-0.01, 2.64, 9.16], [-6.9, 1.4, 10.91], [-4.59, 5.35, 11.24], [0.0, 0.0, 12.97], [-6.9, 3.99, 12.97], [-0.0, 2.66, 14.85], [2.3, 6.64, 14.85], [-6.9, 1.33, 16.72], [-4.6, 5.31, 16.72], [2.3, 3.99, 18.6], [0.0, 7.97, 18.6], [-0.0, 2.66, 20.48], [2.3, 6.64, 20.48], [-0.0, 5.31, 22.36], [-6.9, 1.33, 22.36], [-6.89, 3.98, 24.24], [0.0, 7.95, 24.21], [2.42, 6.75, 26.13], [-0.05, 2.57, 26.16], [0.01, 5.63, 27.78], [-7.03, 1.12, 28.03], [2.06, 3.89, 29.1], [2.83, 7.03, 56.33], [0.19, 3.2, 56.22], [0.84, 5.91, 56.23], [-6.34, 3.99, 56.21], [1.29, 4.37, 55.38], [-4.84, 4.37, 54.2], [2.3, 5.58, 54.04], [-2.77, 0.26, 54.02], [-4.85, 7.3, 54.04], [2.83, 7.03, 52.89], [-1.21, 0.51, 51.79], [-5.38, 5.81, 51.81], [1.3, 6.77, 51.78], [1.3, 4.37, 51.67], [-4.83, 4.37, 50.47], [0.8, 2.95, 49.59], [0.32, 5.52, 49.58], [-6.42, 4.65, 49.59], [2.83, 7.03, 49.27], [1.3, 4.37, 47.53], [-1.26, 0.48, 47.22], [-5.39, 5.88, 47.22], [1.35, 6.75, 47.21], [-0.23, 7.03, 46.33], [2.83, 7.03, 45.14], [0.74, 2.92, 45.01], [0.32, 5.59, 45.0], [-6.36, 4.62, 45.0], [1.3, 4.37, 43.89], [1.86, 5.83, 42.77], [-6.91, 3.15, 42.78], [-0.24, 4.12, 42.77], [-0.23, 7.03, 42.64], [2.83, 7.03, 41.44], [-0.74, 0.29, 40.56], [-5.82, 5.52, 40.55], [1.25, 7.3, 40.56], [1.3, 4.37, 40.24], [-0.24, 1.71, 38.51], [1.8, 5.79, 38.19], [-6.92, 3.22, 38.19], [-0.18, 4.1, 38.19], [2.83, 7.03, 37.31], [1.25, 4.34, 36.11], [-0.72, 0.17, 35.92], [-5.82, 5.49, 36.05], [1.38, 7.27, 35.9], [-0.23, 7.09, 34.85], [0.29, 3.25, 33.86], [0.7, 5.77, 33.83], [-6.38, 4.14, 33.63], [2.78, 7.06, 33.66], [1.06, 4.47, 32.37], [2.19, 5.63, 31.53], [-2.5, 0.3, 31.63], [-4.71, 6.99, 31.38], [-0.18, 1.2, 30.89], [-6.37, 1.71, 56.33], [-4.41, 5.85, 56.22], [-8.36, 0.59, 56.23], [-1.74, 6.65, 56.21], [-3.31, 7.03, 55.38], [-0.24, 7.03, 54.2], [-6.91, 0.27, 54.04], [-7.37, 2.92, 54.02], [-4.85, 1.99, 54.04], [-6.37, 1.72, 52.89], [-5.81, 3.17, 51.79], [-5.38, 0.49, 51.81], [-7.9, 1.46, 51.78], [-3.3, 7.03, 51.67], [-0.23, 7.03, 50.47], [-3.81, 5.61, 49.59], [-8.88, 0.21, 49.58], [-1.82, 7.3, 49.59], [-6.37, 1.71, 49.27], [-3.3, 7.03, 47.53], [-5.87, 3.13, 47.22], [-5.39, 0.57, 47.22], [-7.85, 1.44, 47.21], [-0.23, 1.71, 46.33], [-6.37, 1.72, 45.14], [-3.86, 5.57, 45.01], [-8.89, 0.28, 45.0], [-1.76, 7.27, 45.0], [-3.3, 7.03, 43.89], [-7.34, 0.51, 42.77], [-2.31, 5.81, 42.78], [-4.84, 6.78, 42.77], [-0.23, 1.71, 42.64], [-6.37, 1.71, 41.44], [-5.34, 2.95, 40.56], [-5.82, 0.21, 40.55], [-7.95, 1.99, 40.56], [-3.3, 7.03, 40.24], [-4.84, 4.37, 38.51], [-7.4, 0.48, 38.19], [-2.32, 5.88, 38.19], [-4.78, 6.75, 38.19], [-6.37, 1.71, 37.31], [-3.26, 7.02, 36.17], [-5.42, 2.86, 35.9], [-5.69, 0.21, 36.12], [-7.8, 1.8, 35.83], [-0.23, 1.7, 34.83], [-4.36, 5.9, 33.84], [-8.66, 0.62, 33.37], [-1.94, 6.86, 33.98], [-6.44, 1.72, 33.45], [-3.2, 6.94, 32.45], [-6.67, 0.07, 31.54], [1.54, 2.88, 31.49], [-4.62, 2.03, 31.35], [-5.02, 4.49, 31.54], [-1.77, 4.37, 56.33], [-4.41, 0.54, 56.22], [-3.76, 3.25, 56.23], [-1.74, 1.33, 56.21], [-3.31, 1.71, 55.38], [-0.24, 1.72, 54.2], [-2.31, 2.93, 54.04], [-2.77, 5.57, 54.02], [-0.25, 4.65, 54.04], [-1.77, 4.37, 52.89], [-1.21, 5.83, 51.79], [-0.77, 3.15, 51.81], [-3.3, 4.12, 51.78], [-3.3, 1.71, 51.67], [-0.23, 1.71, 50.47], [-3.81, 0.29, 49.59], [-4.28, 2.86, 49.58], [-1.82, 1.99, 49.59], [-1.77, 4.37, 49.27], [-3.3, 1.71, 47.53], [-1.26, 5.79, 47.22], [-0.79, 3.22, 47.22], [-3.25, 4.1, 47.21], [-4.84, 4.37, 46.33], [-1.77, 4.37, 45.14], [-3.86, 0.26, 45.01], [-4.29, 2.93, 45.0], [-1.76, 1.96, 45.0], [-3.3, 1.71, 43.89], [-2.74, 3.17, 42.77], [-2.31, 0.5, 42.78], [-4.84, 1.46, 42.77], [-4.83, 4.37, 42.64], [-1.77, 4.37, 41.44], [-0.74, 5.61, 40.56], [-1.21, 2.86, 40.55], [-3.35, 4.65, 40.56], [-3.3, 1.71, 40.24], [-0.24, 7.03, 38.51], [-2.8, 3.13, 38.19], [-2.32, 0.57, 38.19], [-4.78, 1.44, 38.19], [-1.77, 4.37, 37.31], [-3.3, 1.72, 36.17], [-0.8, 5.55, 35.99], [-1.1, 2.85, 36.11], [-3.26, 4.51, 35.92], [-4.9, 4.36, 34.88], [-4.35, 0.48, 33.61], [-3.91, 3.26, 33.59], [-1.97, 1.52, 34.05], [-1.78, 4.4, 33.83], [-3.16, 1.83, 32.46], [-1.75, 2.8, 31.73], [-2.86, 5.25, 31.79], [-0.34, 5.16, 31.42], [0.11, 7.47, 30.78]], "relaxed_positions_A": [[-4.59, 0.08, 7.67], [-2.29, 6.65, 9.14], [-4.61, 2.64, 9.16], [-2.3, 1.4, 10.91], [0.01, 5.35, 11.24], [-4.6, 0.0, 12.97], [-2.3, 3.99, 12.97], [-4.6, 2.66, 14.85], [-2.3, 6.64, 14.85], [-2.3, 1.33, 16.72], [0.0, 5.31, 16.72], [-2.3, 3.99, 18.6], [0.0, 0.0, 18.6], [-4.6, 2.66, 20.48], [-2.3, 6.64, 20.48], [-4.6, 5.31, 22.36], [-2.3, 1.33, 22.36], [-2.33, 3.93, 24.25], [0.01, 0.06, 24.18], [-2.36, 6.63, 25.92], [-4.57, 2.63, 26.29], [-4.56, 5.31, 28.03], [-2.27, 1.3, 28.11], [-1.93, 4.25, 29.86], [0.01, 0.08, 7.67], [2.31, 6.65, 9.14], [-0.01, 2.64, 9.16], [-6.9, 1.4, 10.91], [-4.59, 5.35, 11.24], [0.0, 0.0, 12.97], [-6.9, 3.99, 12.97], [0.0, 2.66, 14.85], [2.3, 6.64, 14.85], [-6.9, 1.33, 16.72], [-4.6, 5.31, 16.72], [2.3, 3.99, 18.6], [0.0, 7.97, 18.6], [0.0, 2.66, 20.48], [2.3, 6.64, 20.48], [0.0, 5.31, 22.36], [-6.9, 1.33, 22.36], [-6.89, 3.98, 24.27], [0.01, 7.96, 24.23], [2.42, 6.75, 26.11], [-0.04, 2.56, 26.12], [0.02, 5.59, 27.78], [-7.01, 1.09, 28.03], [2.08, 3.86, 29.09], [2.83, 7.02, 56.35], [0.19, 3.2, 56.23], [0.84, 5.91, 56.25], [-6.34, 3.99, 56.23], [1.3, 4.37, 55.4], [-4.84, 4.37, 54.22], [2.3, 5.58, 54.06], [-2.77, 0.26, 54.03], [-4.85, 7.3, 54.06], [2.84, 7.03, 52.91], [-1.2, 0.51, 51.8], [-5.37, 5.81, 51.82], [1.3, 6.77, 51.8], [1.3, 4.37, 51.68], [-4.83, 4.37, 50.49], [0.8, 2.95, 49.61], [0.32, 5.52, 49.6], [-6.42, 4.64, 49.61], [2.83, 7.03, 49.29], [1.3, 4.37, 47.55], [-1.26, 0.48, 47.23], [-5.39, 5.88, 47.24], [1.35, 6.75, 47.23], [-0.23, 7.03, 46.35], [2.84, 7.03, 45.15], [0.74, 2.92, 45.03], [0.32, 5.59, 45.02], [-6.36, 4.62, 45.02], [1.3, 4.37, 43.91], [1.86, 5.83, 42.79], [-6.91, 3.15, 42.8], [-0.23, 4.12, 42.78], [-0.23, 7.02, 42.66], [2.84, 7.02, 41.46], [-0.74, 0.29, 40.58], [-5.81, 5.52, 40.57], [1.25, 7.3, 40.58], [1.3, 4.37, 40.26], [-0.23, 1.71, 38.53], [1.81, 5.79, 38.21], [-6.92, 3.22, 38.21], [-0.18, 4.09, 38.21], [2.84, 7.03, 37.32], [1.26, 4.34, 36.1], [-0.73, 0.17, 35.94], [-5.82, 5.49, 36.06], [1.38, 7.26, 35.93], [-0.23, 7.09, 34.86], [0.3, 3.26, 33.86], [0.71, 5.79, 33.83], [-6.38, 4.15, 33.64], [2.79, 7.05, 33.66], [1.05, 4.48, 32.35], [2.21, 5.6, 31.51], [-2.57, 0.27, 31.64], [-4.75, 7.01, 31.45], [-0.19, 1.19, 30.86], [-6.37, 1.71, 56.35], [-4.41, 5.85, 56.23], [-8.36, 0.59, 56.25], [-1.74, 6.65, 56.23], [-3.31, 7.03, 55.4], [-0.24, 7.03, 54.22], [-6.91, 0.27, 54.06], [-7.37, 2.91, 54.03], [-4.85, 1.99, 54.06], [-6.37, 1.71, 52.91], [-5.81, 3.17, 51.8], [-5.37, 0.49, 51.82], [-7.9, 1.46, 51.8], [-3.3, 7.02, 51.68], [-0.23, 7.02, 50.49], [-3.8, 5.61, 49.61], [-8.88, 0.21, 49.6], [-1.82, 7.3, 49.61], [-6.37, 1.71, 49.29], [-3.3, 7.03, 47.55], [-5.86, 3.13, 47.23], [-5.39, 0.57, 47.24], [-7.85, 1.44, 47.23], [-0.23, 1.71, 46.35], [-6.37, 1.71, 45.15], [-3.86, 5.57, 45.03], [-8.89, 0.28, 45.02], [-1.76, 7.27, 45.02], [-3.3, 7.03, 43.91], [-7.34, 0.51, 42.79], [-2.31, 5.81, 42.8], [-4.84, 6.78, 42.78], [-0.23, 1.71, 42.66], [-6.37, 1.71, 41.46], [-5.34, 2.95, 40.58], [-5.81, 0.21, 40.57], [-7.95, 1.99, 40.58], [-3.3, 7.03, 40.26], [-4.83, 4.37, 38.53], [-7.4, 0.48, 38.21], [-2.32, 5.88, 38.21], [-4.78, 6.75, 38.21], [-6.37, 1.71, 37.32], [-3.26, 7.02, 36.16], [-5.42, 2.86, 35.91], [-5.7, 0.2, 36.14], [-7.81, 1.81, 35.86], [-0.22, 1.7, 34.84], [-4.33, 5.91, 33.87], [-8.63, 0.61, 33.42], [-1.92, 6.86, 33.97], [-6.44, 1.73, 33.43], [-3.21, 6.95, 32.47], [-6.7, 0.07, 31.52], [1.5, 2.87, 31.47], [-4.65, 2.03, 31.38], [-5.0, 4.47, 31.53], [-1.77, 4.37, 56.35], [-4.41, 0.54, 56.23], [-3.76, 3.25, 56.25], [-1.74, 1.33, 56.23], [-3.31, 1.71, 55.4], [-0.24, 1.72, 54.22], [-2.3, 2.93, 54.06], [-2.77, 5.57, 54.03], [-0.25, 4.65, 54.06], [-1.77, 4.37, 52.91], [-1.2, 5.82, 51.8], [-0.77, 3.15, 51.82], [-3.3, 4.12, 51.8], [-3.3, 1.71, 51.68], [-0.23, 1.71, 50.49], [-3.8, 0.29, 49.61], [-4.28, 2.86, 49.6], [-1.82, 1.99, 49.61], [-1.77, 4.37, 49.29], [-3.3, 1.71, 47.55], [-1.26, 5.79, 47.23], [-0.79, 3.22, 47.24], [-3.25, 4.09, 47.23], [-4.83, 4.37, 46.35], [-1.77, 4.37, 45.15], [-3.86, 0.26, 45.03], [-4.28, 2.93, 45.02], [-1.76, 1.96, 45.02], [-3.3, 1.71, 43.91], [-2.74, 3.17, 42.79], [-2.31, 0.5, 42.8], [-4.84, 1.46, 42.78], [-4.83, 4.37, 42.66], [-1.77, 4.37, 41.46], [-0.74, 5.61, 40.58], [-1.21, 2.86, 40.57], [-3.35, 4.64, 40.58], [-3.3, 1.71, 40.26], [-0.23, 7.03, 38.53], [-2.8, 3.13, 38.21], [-2.32, 0.57, 38.21], [-4.78, 1.44, 38.21], [-1.77, 4.37, 37.32], [-3.3, 1.72, 36.16], [-0.81, 5.54, 35.99], [-1.11, 2.86, 36.11], [-3.26, 4.51, 35.94], [-4.89, 4.36, 34.88], [-4.35, 0.54, 33.7], [-3.9, 3.26, 33.6], [-1.95, 1.51, 34.03], [-1.77, 4.4, 33.81], [-3.16, 1.81, 32.47], [-1.77, 2.78, 31.7], [-2.86, 5.27, 31.78], [-0.35, 5.18, 31.41], [0.06, 7.51, 30.71]], "largest_force_eV_per_A": 0.041}, "notes_on_the_results": {"warnings": ["PbTe's bare levels, and so the dipole, are those of its partly filled plane, and may be far from a real surface's. So may the line-up, where the crystals hardly bond.", "Spin–orbit coupling may close or invert PbTe's gap, so its edges may be out by a few tenths of an eV.", "In the slab of La₄Ti₃O₁₂, the elements' potentials have shifted from the bulk's by amounts that differ by 0.50 eV, and their mean places its edges.", "The comparison with measurements had no search of the whole zone, and took every spin–orbit shift from r²SCAN, so it doesn't test how the edges of PbTe are found here."]}, "run_times": ["structure search with the learned potential PET-MAD and D3 (219 atoms): 587 s on 16 vCPUs (Intel Xeon).", "r²SCAN+rVV10 potentials and edges of a bulk crystal in our DFT code, 2 runs (2 to 19 atoms): 8 s each on 16 vCPUs (AMD EPYC, Intel Xeon).", "HSE06 band edges of a bulk crystal in our DFT code (2 atoms): 7 s on 16 vCPUs (AMD EPYC).", "HSE06 band edges of a bulk crystal in our DFT code (19 atoms): 15 s on 60 vCPUs (AMD EPYC).", "r²SCAN+rVV10 relaxation of a slab in our DFT code, 3 runs (48 to 219 atoms): 36 to 1,025 s each on 16 vCPUs (AMD EPYC).", "r²SCAN+rVV10 single point of a slab in our DFT code (219 atoms): 487 s on 60 vCPUs (Intel Xeon).", "r²SCAN+rVV10 single point of a slab in our DFT code, 2 runs (48 to 171 atoms): 46 to 296 s each on 16 vCPUs (AMD EPYC).", "HSE06 band edges of PbTe, at listed points and over the zone, in our DFT code (2 atoms): 8 s on 16 vCPUs (AMD EPYC).", "HSE06 band edges of PbTe over the zone, without and with spin–orbit coupling, each started from r²SCAN, in our DFT code (2 atoms): 23 s on 16 vCPUs (Intel Xeon).", "HSE06 band edges of La₄Ti₃O₁₂, at listed points and over the zone, in our DFT code (19 atoms): 30 s on 16 vCPUs (Intel Xeon)."]}